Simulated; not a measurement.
{"series": "Local modes of C on a site of Si paired with another defect, in SiGe, ordered as zinc blende (the real alloy is random)", "what_changes": "the partner, with the pair's charge", "about": "These values are gathered from the members' own records, and the series may have further members that aren't given here. A pair of members is compared in the methods that have both. The methods disagree on it if two put it in opposite orders, each by more than any stated margin, and it's otherwise too close to tell if one is within that margin. Signs are counted likewise. A percentage is null where the mean size is within the margin. Agreement between methods doesn't show that they're right.", "quantities": [{"quantity": "the harmonic wavenumber of the highest local vibrational mode of the defect's light atoms and their neighbours, in cm⁻¹", "methods_and_checks": ["Plane-wave PAW DFT in VASP, by finite displacements, in cells of 64 to 224 sites. Each method relaxes the defect itself, on one fixed lattice. A mode counts as local only outside the host's phonon bands, so a defect with none may still vibrate faster than one whose mode lies in a gap between them. Another method's value is for the mode that is highest in r²SCAN, though it may not be that method's own highest. It's r²SCAN's value times their ratio, which may be from a smaller cell or fewer k-points. A small v is a vacancy. For modes of heavier atoms, r²SCAN passed a check against 45 measured lines in semiconductors, with none in an oxide. It found no mode for one. Its harmonic values of the rest were 2.0% off on average and 9% at worst, and its changes between defects in one host were 8% off, with the right sign in 269 of the 270 that were over 3%. HSE06 was about 2% off, and PBEsol and RPBE 3 to 4% too low."], "members": [{"member": "C_Si–v_Si(+1)", "note": "In r²SCAN it lies 31% above the host's phonon bands. The light atom with the largest share is C (93%), which is nearest to Ge at 2.05 Å and Ge at 2.11 Å. It's sensitive to the cell's size.", "r²SCAN": 545.0, "PBEsol": 533.0, "RPBE": 529.0}, {"member": "C_Si–v_Si(-1)", "note": "In r²SCAN it lies 26% above the host's phonon bands. The light atom with the largest share is C (93%), which is nearest to Ge at 2.10 Å and Ge at 2.11 Å. Its spin is undecided. A small gap between its levels may soften it.", "r²SCAN": 522.0, "HSE06": 543.0, "PBEsol": 518.0, "RPBE": 519.0}], "agreement": {"margin": 10.0, "all methods": {"on_each_member's_sign": {"agree": 2, "disagree": 0}, "on_each_pair's_order": {"agree": 0, "disagree": 0, "too_close_to_tell": 1}}, "PBEsol against r²SCAN": {"on_each_member's_sign": {"agree": 2, "disagree": 0}, "on_each_pair's_order": {"agree": 1, "disagree": 0}, "mean_difference": -8.0, "mean_absolute_difference_as_percent_of_the_mean_size": 1.5, "mean_absolute_difference_in_changes_between_members_as_percent_of_their_mean_size": 34.8}, "RPBE against r²SCAN": {"on_each_member's_sign": {"agree": 2, "disagree": 0}, "on_each_pair's_order": {"agree": 0, "disagree": 0, "too_close_to_tell": 1}, "mean_difference": -9.5, "mean_absolute_difference_as_percent_of_the_mean_size": 1.8, "mean_absolute_difference_in_changes_between_members_as_percent_of_their_mean_size": 56.5}}}]}